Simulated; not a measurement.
{"series": "Adsorption of RuCp2 on bare HfO₂", "what_changes": "its form and face", "about": "These values are gathered from the members' own records, and the series may have further members that aren't given here. A pair of members is compared in the methods that have both. The methods disagree on it if two put it in opposite orders, each by more than any stated margin, and it's otherwise too close to tell if one is within that margin. Signs are counted likewise. A percentage is null where the mean size is within the margin. Agreement between methods doesn't show that they're right.", "quantities": [{"quantity": "adsorption energy, in eV", "methods_and_checks": ["Plane-wave PAW DFT, with one adsorbate in a periodic slab's cell. A learned potential proposed the poses, r²SCAN+rVV10 relaxed the best, and the other functionals took its lowest structure, which they relaxed again on metals and left as it was elsewhere, so another form may be lower in them. Each value is for the lowest structure found in which the adsorbate stays whole, counted from the clean slab and the free adsorbate, and is negative for binding. A member that reacted in every start, or in effect in its lowest structure, is missing. Reactions weren't searched for and no barrier was calculated, so a member with no remark on a lower product may be only metastable too. Members can also differ in their cell, as each one's coverage shows, and unlike surfaces in their slab's thickness and in how fully they're ended."], "members": [{"member": "bare monoclinic HfO₂(-111)", "note": "0.8 per nm²; C partly bonded to the surface's Hf at 3.06 Å; its class is unchecked against measurements", "r²SCAN+rVV10": -0.94, "rev-vdW-DF2": -0.72, "RPBE-D3": -0.76, "HSE06-D3": -1.04, "ωB97M-V": -1.02}, {"member": "bare monoclinic HfO₂(001)", "note": "0.9 per nm²; C bonded to the surface's Hf at 2.59 Å, with 1 Hf–O bond of the slab opened; counted from a metastable form of the clean slab; its class is unchecked against measurements", "r²SCAN+rVV10": -1.31, "rev-vdW-DF2": -0.96, "RPBE-D3": -0.89, "HSE06-D3": -1.43, "ωB97M-V": -1.26}, {"member": "bare amorphous HfO₂", "note": "0.8 per nm²; C bonded to the surface's Hf at 2.66 Å; its class is unchecked against measurements", "r²SCAN+rVV10": -1.18, "rev-vdW-DF2": -0.94, "RPBE-D3": -0.89, "HSE06-D3": -1.27, "ωB97M-V": -1.22}], "agreement": {"margin": 0.05, "all methods": {"on_each_member's_sign": {"agree": 3, "disagree": 0}, "on_each_pair's_order": {"agree": 2, "disagree": 0, "too_close_to_tell": 1}}, "rev-vdW-DF2 against r²SCAN+rVV10": {"on_each_member's_sign": {"agree": 3, "disagree": 0}, "on_each_pair's_order": {"agree": 2, "disagree": 0, "too_close_to_tell": 1}, "mean_difference": 0.27, "mean_absolute_difference_as_percent_of_the_mean_size": 23.6, "mean_absolute_difference_in_changes_between_members_as_percent_of_their_mean_size": 35.1}, "RPBE-D3 against r²SCAN+rVV10": {"on_each_member's_sign": {"agree": 3, "disagree": 0}, "on_each_pair's_order": {"agree": 2, "disagree": 0, "too_close_to_tell": 1}, "mean_difference": 0.297, "mean_absolute_difference_as_percent_of_the_mean_size": 25.9, "mean_absolute_difference_in_changes_between_members_as_percent_of_their_mean_size": 64.9}, "HSE06-D3 against r²SCAN+rVV10": {"on_each_member's_sign": {"agree": 3, "disagree": 0}, "on_each_pair's_order": {"agree": 3, "disagree": 0}, "mean_difference": -0.103, "mean_absolute_difference_as_percent_of_the_mean_size": 9.0, "mean_absolute_difference_in_changes_between_members_as_percent_of_their_mean_size": 8.1}, "ωB97M-V against r²SCAN+rVV10": {"on_each_member's_sign": {"agree": 3, "disagree": 0}, "on_each_pair's_order": {"agree": 2, "disagree": 0, "too_close_to_tell": 1}, "mean_difference": -0.0233, "mean_absolute_difference_as_percent_of_the_mean_size": 5.0, "mean_absolute_difference_in_changes_between_members_as_percent_of_their_mean_size": 35.1}}}]}